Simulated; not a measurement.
{"material": "P4₂/nmc HfO₂(001) on P6₃/mmc Na₃As(0001)", "family": "junctions of semiconductors and insulators", "design": {"substrate": "Na3As", "film": "HfO2 P4_2/nmc", "fit": 1}, "method": "One abrupt interface between two stoichiometric slabs in vacuum, at 0 K, with the film strained to the substrate. Indices are on the axes of each space group's standard setting. Each crystal was relaxed beforehand in r²SCAN+rVV10 in VASP. The learned potential PET-MAD ranked its faces and endings, and with D3 chose the arrangement, and but for magnetic metals and some other magnets set the film's thinning and inner displacements and each slab's far face, which DFT holds as they are. r²SCAN+rVV10 in our DFT code (PAW, 480 eV, dipole correction) relaxed up to 6 Å on each side of the interface, and the same atoms of each slab alone, for up to three pairs of endings. The values are those of the pair with the highest work of separation less the cost of its two cuts, which is the potential's less what the bare slabs gain in DFT. Band edges are those of the unstrained bulk crystals in HSE06, plus any spin–orbit shift from r²SCAN in VASP, lined up by the atoms' potentials in each slab's middle, and followed to the interface along any field there.", "check_against_measurements": {"summary": "The valence offsets were compared with published measurements on 103 pairs, whatever face was measured, and the conduction offsets on 40, many of them derived from measured gaps. They were 0.91 and 0.93 eV off (root mean square). Half of the valence offsets were within 0.38 eV, but 19 missed by over 1 eV, and the worst by 3.9 eV. Sorted afterwards, those with a face that is said to be made neutral by a partly filled plane, or with a warning of a field, did no better than predicting no change, and those with a gap of over 6 eV were about 1.2 eV off. The work and the dipole are unchecked. About a fifth of the library was added after this comparison: most of its magnets, ordered alloys and semimetals, every crystal of over 24 atoms, and those with Pr, Nd or a noble gas.", "properties": {"valence offset": {"bar": "missed, with a mean error in a change of 0.92 eV, against a bar of 0.35 and 1.76 for predicting no change", "least_change_taken_as_resolved": "0.95 eV"}, "conduction offset": {"bar": "missed, with a mean error in a change of 0.70 eV, against a bar of 0.35 and 1.42 for predicting no change", "least_change_taken_as_resolved": "0.95 eV"}}}, "warnings": ["Nothing tests how far the two crystals would react in time, or whether this interface could be grown. Other faces, endings or oxygen contents can give very different values."], "substrate": {"formula": "Na3As", "space_group": "P6_3/mmc", "lattice_lengths_A": [5.011, 5.011, 8.929], "face": "(0001)", "cells_in_the_ending": 1, "outer_planes_before_relaxing": "Na, NaAs at 1.5 Å", "on_the_relaxed_bare_face": "each element's outermost atom lies at a depth of 0.0 Å for Na and 1.4 Å for As", "hse06_gap_eV": 0.72, "r2scan_rvv10_gap_without_spin_orbit_coupling_eV": 0.69, "spin_orbit_coupling_included": true, "bare_ionisation_energy_eV": 2.92, "bare_electron_affinity_eV": 2.2}, "film": {"formula": "HfO2", "space_group": "P4_2/nmc", "lattice_lengths_A": [3.564, 3.564, 5.152], "face": "(001)", "cells_in_the_ending": 1, "outer_planes_before_relaxing": "O, Hf at 1.0 Å, O at 2.1 Å, O at 2.6 Å", "on_the_relaxed_bare_face": "each element's outermost atom lies at a depth of 0.0 Å for O and 0.9 Å for Hf", "note": "The lattice lengths are the unstrained crystal's, and the bare levels the strained film's.", "hse06_gap_eV": 6.3, "r2scan_rvv10_gap_without_spin_orbit_coupling_eV": 5.16, "spin_orbit_coupling_included": true, "bare_ionisation_energy_eV": 8.98, "bare_electron_affinity_eV": 2.67}, "fit": "5 cells of HfO₂(001) on 3 of Na₃As(0001), with [110] along [11-20], in 65.2 Å² and 165 atoms; the film is strained by +3.3% and −0.6% in the plane and −0.3% along its normal", "values": {"valence_offset_eV": -4.78, "conduction_offset_eV": 0.81, "work_of_separation_J_per_m2": 0.67, "shortest_distance_across_A": 2.26, "interface_dipole_eV": 1.28, "alignment": "straddling (type I), with the lower conduction edge in Na₃As and the higher valence edge in Na₃As"}, "standard_errors": {}, "definitions": {"valence_offset_eV": "The film's valence edge less the substrate's.", "conduction_offset_eV": "The film's conduction edge less the substrate's.", "work_of_separation_J_per_m2": "The energy to part the interface into two relaxed slabs, with the film still strained.", "shortest_distance_across_A": "The shortest distance between an atom of the substrate and one of the film.", "interface_dipole_eV": "How far joining raises the film's levels against the substrate's, from where a common vacuum level puts them."}, "search": ["the learned potential PET-MAD, with D3's dispersion, relaxed 32 placings, and has a work of separation of 0.87 J/m² for this one", "Na₃As ends, before relaxing and in one cell of its face, in Na, NaAs at 1.5 Å", "HfO₂ ends, before relaxing and in one cell of its face, in O, Hf at 1.0 Å, O at 2.1 Å, O at 2.6 Å"], "other_endings": [], "bonding": "shortest distance across 2.26 Å (O–Na, the film's atom first); contacts within 1.17 times their covalent radii and 0.7 Å of both atoms' shortest: O–Na 10.7 per nm² at 2.26–2.67 Å, Hf–As 1.5 per nm² at 2.73 Å", "structure": {"cell_A": [[5.011, 0.0, 0.0], [-2.505, 13.018, 0.0], [0.0, 0.0, 53.76]], "symbols": "Na Na As Na Na Na As Na Na Na As Na Na Na As Na Na Na As Na Na Na As Na Na Na As Na Na Na As Na Na Na As Na Na Na As Na Na Na As Na Na Na As Na Na Na As Na Na Na As Na Na Na As Na O Hf O O Hf O O Hf O O Hf O O Hf O O Hf O O Hf O O Hf O O Hf O O Hf O O Hf O O Hf O O Hf O O Hf O O Hf O O Hf O O Hf O O Hf O O Hf O O Hf O O Hf O O Hf O O Hf O O Hf O O Hf O O Hf O O Hf O O Hf O O Hf O O Hf O O Hf O O Hf O O Hf O O Hf O O Hf O", "substrate_atoms": 60, "positions_from_the_learned_potential_A": [[0.0, 2.89, 6.85], [-2.5, 13.02, 8.36], [2.51, 1.44, 8.28], [-0.01, 2.89, 9.85], [2.49, 1.44, 11.27], [0.0, 0.0, 12.79], [-0.0, 2.89, 12.79], [2.51, 1.45, 14.3], [-0.0, 2.89, 15.74], [0.0, 0.0, 17.25], [2.51, 1.45, 17.25], [-0.0, 2.89, 18.76], [2.51, 1.45, 20.21], [0.0, 0.0, 21.72], [-0.0, 2.89, 21.72], [2.28, 1.42, 23.44], [-0.42, 3.16, 24.62], [-2.19, 12.89, 27.03], [2.73, 1.37, 26.73], [0.14, 2.93, 27.34], [2.51, 7.23, 6.85], [2.51, 4.34, 8.36], [0.0, 5.78, 8.28], [2.5, 7.23, 9.85], [-0.01, 5.78, 11.27], [2.51, 4.34, 12.79], [2.51, 7.23, 12.79], [-0.0, 5.79, 14.3], [2.51, 7.23, 15.74], [2.51, 4.34, 17.25], [-0.0, 5.79, 17.25], [2.51, 7.23, 18.76], [-0.0, 5.79, 20.21], [2.51, 4.34, 21.72], [2.51, 7.23, 21.72], [0.06, 5.84, 23.13], [2.55, 6.9, 24.78], [2.53, 4.81, 27.24], [0.03, 5.69, 25.96], [2.5, 8.41, 27.98], [0.0, 11.57, 6.85], [0.0, 8.68, 8.36], [2.51, 10.12, 8.28], [-0.01, 11.57, 9.85], [2.49, 10.12, 11.27], [-0.0, 8.68, 12.79], [-0.0, 11.57, 12.79], [2.51, 10.13, 14.3], [-0.0, 11.57, 15.74], [-0.0, 8.68, 17.25], [2.51, 10.13, 17.25], [-0.0, 11.57, 18.76], [2.51, 10.13, 20.21], [-0.0, 8.68, 21.72], [-0.0, 11.57, 21.72], [2.59, 10.09, 23.14], [0.18, 11.63, 24.78], [0.07, 8.57, 25.78], [2.67, 10.23, 25.91], [0.13, 11.11, 27.77], [3.95, 4.68, 46.91], [0.19, 3.38, 45.99], [3.96, 2.07, 45.08], [3.95, 4.68, 44.31], [2.68, 3.4, 43.36], [3.96, 2.11, 42.38], [3.96, 4.72, 41.75], [0.18, 3.41, 40.76], [3.95, 2.1, 39.74], [3.95, 4.71, 39.21], [2.69, 3.41, 38.19], [3.95, 2.11, 37.17], [3.95, 4.71, 36.64], [0.18, 3.41, 35.62], [4.08, 2.01, 34.61], [3.94, 4.64, 34.02], [2.87, 3.34, 32.93], [4.51, 2.44, 32.09], [-0.74, 4.98, 31.38], [0.54, 3.62, 30.53], [4.42, 2.47, 29.39], [-1.06, 9.89, 46.91], [0.19, 8.59, 45.99], [-1.05, 7.28, 45.08], [-1.06, 9.89, 44.31], [2.68, 8.6, 43.36], [-1.06, 7.32, 42.38], [-1.05, 9.93, 41.75], [0.18, 8.61, 40.76], [-1.07, 7.31, 39.74], [-1.06, 9.91, 39.21], [2.69, 8.62, 38.19], [-1.06, 7.32, 37.17], [-1.06, 9.92, 36.64], [0.18, 8.61, 35.62], [-0.87, 7.14, 34.66], [-1.1, 9.9, 34.03], [2.57, 8.76, 32.95], [-0.98, 7.47, 32.14], [-1.22, 9.98, 31.33], [0.13, 8.72, 30.54], [-1.08, 7.49, 29.48], [1.45, 7.28, 46.91], [2.7, 5.98, 45.99], [1.45, 4.68, 45.08], [1.45, 7.29, 44.31], [0.17, 6.0, 43.36], [1.45, 4.72, 42.38], [1.45, 7.33, 41.75], [2.69, 6.01, 40.76], [1.44, 4.71, 39.74], [1.44, 7.31, 39.21], [0.18, 6.01, 38.19], [1.44, 4.71, 37.17], [1.44, 7.32, 36.64], [2.69, 6.01, 35.62], [1.37, 4.76, 34.61], [1.59, 7.33, 33.99], [0.21, 6.01, 33.15], [1.71, 4.82, 32.08], [1.54, 7.52, 31.33], [2.85, 6.16, 30.59], [1.75, 4.92, 29.45], [1.45, 2.08, 46.91], [2.7, 0.77, 45.99], [-1.05, 12.49, 45.08], [1.45, 2.08, 44.31], [0.17, 0.79, 43.36], [-1.06, 12.53, 42.38], [1.45, 2.12, 41.75], [2.69, 0.8, 40.76], [-1.07, 12.52, 39.74], [1.44, 2.1, 39.21], [0.18, 0.8, 38.19], [-1.06, 12.52, 37.17], [1.44, 2.11, 36.64], [2.69, 0.8, 35.62], [-1.17, 12.56, 34.59], [1.64, 2.05, 33.92], [0.19, 0.84, 33.12], [-1.41, 12.42, 32.01], [2.01, 2.3, 30.98], [2.84, 1.11, 29.56], [-1.2, 12.47, 29.25], [1.45, 12.49, 46.91], [2.7, 11.19, 45.99], [1.45, 9.88, 45.08], [1.45, 12.49, 44.31], [0.17, 11.21, 43.36], [1.45, 9.92, 42.38], [1.45, 12.54, 41.75], [2.69, 11.22, 40.76], [1.44, 9.92, 39.74], [1.44, 12.52, 39.21], [0.18, 11.22, 38.19], [1.44, 9.92, 37.17], [1.44, 12.52, 36.64], [2.69, 11.22, 35.62], [1.43, 9.94, 34.57], [1.27, 12.59, 33.84], [-0.04, 11.27, 33.0], [1.31, 10.12, 32.01], [1.23, 12.81, 30.71], [2.6, 11.41, 30.37], [1.32, 9.94, 29.42]], "relaxed_positions_A": [[0.0, 2.89, 6.85], [-2.5, 13.02, 8.36], [2.51, 1.44, 8.28], [-0.01, 2.89, 9.85], [2.49, 1.44, 11.27], [0.0, 0.0, 12.79], [0.0, 2.89, 12.79], [2.51, 1.45, 14.3], [0.0, 2.89, 15.74], [0.0, 0.0, 17.25], [2.51, 1.45, 17.25], [0.0, 2.89, 18.76], [2.51, 1.45, 20.21], [0.0, 0.0, 21.72], [0.0, 2.89, 21.72], [2.32, 1.42, 23.3], [-0.42, 3.24, 24.61], [-2.21, 12.91, 27.01], [2.72, 1.38, 26.89], [0.11, 2.94, 27.38], [2.51, 7.23, 6.85], [2.51, 4.34, 8.36], [0.0, 5.78, 8.28], [2.5, 7.23, 9.85], [-0.01, 5.78, 11.27], [2.51, 4.34, 12.79], [2.51, 7.23, 12.79], [0.0, 5.79, 14.3], [2.51, 7.23, 15.74], [2.51, 4.34, 17.25], [0.0, 5.79, 17.25], [2.51, 7.23, 18.76], [0.0, 5.79, 20.21], [2.51, 4.34, 21.72], [2.51, 7.23, 21.72], [0.07, 5.87, 23.14], [2.56, 6.84, 24.77], [2.5, 4.74, 27.22], [0.02, 5.73, 26.07], [2.56, 8.21, 27.82], [0.0, 11.57, 6.85], [0.0, 8.68, 8.36], [2.51, 10.12, 8.28], [-0.01, 11.57, 9.85], [2.49, 10.12, 11.27], [0.0, 8.68, 12.79], [0.0, 11.57, 12.79], [2.51, 10.13, 14.3], [0.0, 11.57, 15.74], [0.0, 8.68, 17.25], [2.51, 10.13, 17.25], [0.0, 11.57, 18.76], [2.51, 10.13, 20.21], [0.0, 8.68, 21.72], [0.0, 11.57, 21.72], [2.59, 10.09, 23.17], [0.16, 11.64, 24.74], [0.09, 8.6, 25.69], [2.67, 10.26, 25.97], [0.15, 11.07, 27.73], [3.99, 4.69, 46.91], [0.23, 3.38, 45.99], [3.99, 2.08, 45.08], [3.99, 4.69, 44.31], [2.72, 3.4, 43.36], [3.99, 2.12, 42.38], [3.99, 4.73, 41.75], [0.22, 3.41, 40.76], [3.98, 2.11, 39.74], [3.98, 4.71, 39.21], [2.73, 3.41, 38.19], [3.98, 2.11, 37.17], [3.98, 4.72, 36.64], [0.22, 3.41, 35.62], [4.12, 2.0, 34.64], [3.95, 4.65, 34.04], [2.9, 3.34, 32.89], [4.56, 2.45, 32.15], [-0.75, 4.95, 31.4], [0.56, 3.61, 30.53], [4.47, 2.4, 29.47], [-1.02, 9.89, 46.91], [0.23, 8.59, 45.99], [-1.02, 7.28, 45.08], [-1.02, 9.89, 44.31], [2.72, 8.61, 43.36], [-1.02, 7.33, 42.38], [-1.02, 9.94, 41.75], [0.22, 8.62, 40.76], [-1.03, 7.32, 39.74], [-1.03, 9.92, 39.21], [2.73, 8.62, 38.19], [-1.03, 7.32, 37.17], [-1.03, 9.92, 36.64], [0.22, 8.62, 35.62], [-0.87, 7.18, 34.68], [-1.06, 9.93, 34.05], [2.61, 8.75, 32.97], [-0.99, 7.44, 32.17], [-1.2, 9.97, 31.36], [0.15, 8.72, 30.54], [-1.1, 7.51, 29.53], [1.48, 7.29, 46.91], [2.73, 5.99, 45.99], [1.49, 4.68, 45.08], [1.48, 7.29, 44.31], [0.21, 6.0, 43.36], [1.49, 4.72, 42.38], [1.49, 7.33, 41.75], [2.73, 6.02, 40.76], [1.48, 4.71, 39.74], [1.48, 7.32, 39.21], [0.22, 6.02, 38.19], [1.48, 4.72, 37.17], [1.48, 7.32, 36.64], [2.73, 6.02, 35.62], [1.38, 4.79, 34.66], [1.59, 7.34, 34.02], [0.23, 6.01, 33.13], [1.71, 4.83, 32.13], [1.52, 7.48, 31.38], [2.86, 6.16, 30.6], [1.77, 4.92, 29.49], [1.48, 2.08, 46.91], [2.73, 0.78, 45.99], [-1.02, 12.49, 45.08], [1.48, 2.08, 44.31], [0.21, 0.8, 43.36], [-1.02, 12.53, 42.38], [1.49, 2.13, 41.75], [2.73, 0.81, 40.76], [-1.03, 12.52, 39.74], [1.48, 2.11, 39.21], [0.22, 0.81, 38.19], [-1.03, 12.53, 37.17], [1.48, 2.11, 36.64], [2.73, 0.81, 35.62], [-1.14, 12.58, 34.62], [1.69, 2.06, 33.95], [0.22, 0.84, 33.13], [-1.4, 12.42, 32.05], [2.06, 2.32, 31.05], [2.83, 1.07, 29.6], [-1.17, 12.47, 29.32], [1.48, 12.5, 46.91], [2.73, 11.19, 45.99], [1.49, 9.89, 45.08], [1.48, 12.5, 44.31], [0.21, 11.21, 43.36], [1.49, 9.93, 42.38], [1.49, 12.54, 41.75], [2.73, 11.22, 40.76], [1.48, 9.92, 39.74], [1.48, 12.52, 39.21], [0.22, 11.22, 38.19], [1.48, 9.93, 37.17], [1.48, 12.53, 36.64], [2.73, 11.22, 35.62], [1.48, 9.93, 34.62], [1.3, 12.59, 33.88], [-0.0, 11.29, 32.97], [1.32, 10.07, 32.05], [1.22, 12.75, 30.81], [2.6, 11.38, 30.37], [1.32, 9.92, 29.45]], "largest_force_eV_per_A": 0.058}, "run_times": ["structure search with the learned potential PET-MAD and D3 (165 atoms): 327 s on 16 vCPUs (Intel Xeon).", "r²SCAN+rVV10 potentials and edges of a bulk crystal in our DFT code, 2 runs (6 to 8 atoms): 4 to 5 s each on 16 vCPUs (AMD EPYC).", "HSE06 band edges of a bulk crystal in our DFT code, 2 runs (6 to 8 atoms): 7 to 8 s each on 16 vCPUs (AMD EPYC, Intel Xeon).", "r²SCAN+rVV10 relaxation of a slab in our DFT code, 3 runs (60 to 165 atoms): 54 to 1,452 s each on 16 vCPUs (Intel Xeon).", "r²SCAN+rVV10 single point of a slab in our DFT code, 3 runs (60 to 165 atoms): 32 to 235 s each on 16 vCPUs (Intel Xeon)."]}